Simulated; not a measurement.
{"series": "Adsorption of compounds of Ru on Ge(100)-(2×1), with one H on each dimer atom", "what_changes": "the ligands", "about": "These values are gathered from the members' own records, and the series may have further members that aren't given here. A pair of members is compared in the methods that have both. The methods disagree on it if two put it in opposite orders, each by more than any stated margin, and it's otherwise too close to tell if one is within that margin. Signs are counted likewise. A percentage is null where the mean size is within the margin. Agreement between methods doesn't show that they're right.", "quantities": [{"quantity": "adsorption energy, in eV", "methods_and_checks": ["Plane-wave PAW DFT, with one adsorbate in a periodic slab's cell. A learned potential proposed the poses, r²SCAN+rVV10 relaxed the best, and the other functionals took its lowest structure, which they relaxed again on metals and left as it was elsewhere, so another form may be lower in them. Each value is for the lowest structure found in which the adsorbate stays whole, counted from the clean slab and the free adsorbate, and is negative for binding. A member that reacted in every start, or in effect in its lowest structure, is missing. Reactions weren't searched for and no barrier was calculated, so a member with no remark on a lower product may be only metastable too. Members can also differ in their cell, as each one's coverage shows, and unlike surfaces in their slab's thickness and in how fully they're ended."], "members": [{"member": "RuO4", "note": "0.8 per nm²; no bond to the surface; the search also met a lower product of a reaction, at -3.71 eV in r²SCAN+rVV10; its class is unchecked against measurements; its own record has a doubt", "r²SCAN+rVV10": -0.59, "rev-vdW-DF2": -0.48, "RPBE-D3": -0.64, "HSE06-D3": -0.55}, {"member": "RuCp2", "note": "0.8 per nm²; no bond to the surface; its class is unchecked against measurements", "r²SCAN+rVV10": -0.56, "rev-vdW-DF2": -0.5, "RPBE-D3": -0.53, "HSE06-D3": -0.69, "ωB97M-V": -0.66}, {"member": "Ru(EtCp)2", "note": "0.8 per nm²; no bond to the surface; its class is unchecked against measurements", "r²SCAN+rVV10": -0.64, "rev-vdW-DF2": -0.59, "RPBE-D3": -0.62, "HSE06-D3": -0.83, "ωB97M-V": -0.78}], "agreement": {"margin": 0.05, "all methods": {"on_each_member's_sign": {"agree": 3, "disagree": 0}, "on_each_pair's_order": {"agree": 1, "disagree": 1, "too_close_to_tell": 1}}, "rev-vdW-DF2 against r²SCAN+rVV10": {"on_each_member's_sign": {"agree": 3, "disagree": 0}, "on_each_pair's_order": {"agree": 1, "disagree": 0, "too_close_to_tell": 2}, "mean_difference": 0.0733, "mean_absolute_difference_as_percent_of_the_mean_size": 12.3, "mean_absolute_difference_in_changes_between_members_as_percent_of_their_mean_size": 75.0}, "RPBE-D3 against r²SCAN+rVV10": {"on_each_member's_sign": {"agree": 3, "disagree": 0}, "on_each_pair's_order": {"agree": 1, "disagree": 0, "too_close_to_tell": 2}, "mean_difference": 0.0, "mean_absolute_difference_as_percent_of_the_mean_size": 5.6, "mean_absolute_difference_in_changes_between_members_as_percent_of_their_mean_size": 100.0}, "HSE06-D3 against r²SCAN+rVV10": {"on_each_member's_sign": {"agree": 3, "disagree": 0}, "on_each_pair's_order": {"agree": 1, "disagree": 0, "too_close_to_tell": 2}, "mean_difference": -0.0933, "mean_absolute_difference_as_percent_of_the_mean_size": 20.1, "mean_absolute_difference_in_changes_between_members_as_percent_of_their_mean_size": 287.5}, "ωB97M-V against r²SCAN+rVV10": {"on_each_member's_sign": {"agree": 2, "disagree": 0}, "on_each_pair's_order": {"agree": 1, "disagree": 0}, "mean_difference": -0.12, "mean_absolute_difference_as_percent_of_the_mean_size": 20.0, "mean_absolute_difference_in_changes_between_members_as_percent_of_their_mean_size": 50.0}}}]}